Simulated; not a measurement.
{"material": "Pmc2₁ ScAlN₂(010) [wurtzite (10-10)] on F-43m GaN(100)", "family": "junctions of semiconductors and insulators", "design": {"substrate": "GaN F-43m", "film": "ScAlN2", "fit": 1}, "method": "One abrupt interface between two stoichiometric slabs in vacuum, at 0 K, with the film strained to the substrate. Indices are on the axes of each space group's standard setting. Each crystal was relaxed beforehand in r²SCAN+rVV10 in VASP. The learned potential PET-MAD ranked its faces and endings, and with D3 chose the arrangement, and but for magnetic metals and some other magnets set the film's thinning and inner displacements and each slab's far face, which DFT holds as they are. r²SCAN+rVV10 in our DFT code (PAW, 480 eV, dipole correction) relaxed up to 6 Å on each side of the interface, and the same atoms of each slab alone, for up to three pairs of endings. The values are those of the pair with the highest work of separation less the cost of its two cuts, which is the potential's less what the bare slabs gain in DFT. Band edges are those of the unstrained bulk crystals in HSE06, plus any spin–orbit shift from r²SCAN in VASP, lined up by the atoms' potentials in each slab's middle, and followed to the interface along any field there.", "check_against_measurements": {"summary": "The valence offsets were compared with published measurements on 103 pairs, whatever face was measured, and the conduction offsets on 40, many of them derived from measured gaps. They were 0.91 and 0.93 eV off (root mean square). Half of the valence offsets were within 0.38 eV, but 19 missed by over 1 eV, and the worst by 3.9 eV. Sorted afterwards, those with a face that is said to be made neutral by a partly filled plane, or with a warning of a field, did no better than predicting no change, and those with a gap of over 6 eV were about 1.2 eV off. The work and the dipole are unchecked. About a fifth of the library was added after this comparison: most of its magnets, ordered alloys and semimetals, every crystal of over 24 atoms, and those with Pr, Nd or a noble gas.", "properties": {"valence offset": {"bar": "missed, with a mean error in a change of 0.92 eV, against a bar of 0.35 and 1.76 for predicting no change", "least_change_taken_as_resolved": "0.95 eV"}, "conduction offset": {"bar": "missed, with a mean error in a change of 0.70 eV, against a bar of 0.35 and 1.42 for predicting no change", "least_change_taken_as_resolved": "0.95 eV"}}}, "known_limit": "Our DFT code often warns that a k-mesh, which is shifted off Γ, lacks the crystal's symmetry. For 107 bulk crystals with that warning, the HSE06 gaps were within 0.1 eV of VASP's. Its effect on the slabs is untested.", "warnings": ["Under this face, ScAlN₂'s ordered cell has planes with unlike shares of Sc and Al, where a random alloy's are alike. So its bare levels and the values belong to this ordering and ending, and needn't be the alloy's.", "ScAlN₂ is a small ordered cell, which stands for a crystal whose mixed atoms are usually disordered. Its gap and band edges may differ from a random one's by a few tenths of an eV.", "Nothing tests how far the two crystals would react in time, or whether this interface could be grown. Other faces, endings or oxygen contents can give very different values."], "caution": "Some of these results are doubtful; see the notes after them.", "substrate": {"formula": "GaN", "space_group": "F-43m", "lattice_lengths_A": [4.497, 4.497, 4.497], "face": "(100)", "cells_in_the_ending": 2, "outer_planes_before_relaxing": "Ga, N₂ at 1.1 Å, Ga₂ at 2.2 Å", "on_the_relaxed_bare_face": "each element's outermost atom lies at a depth of 0.0 Å for Ga and 0.6 Å for N", "hse06_gap_eV": 3.0, "r2scan_rvv10_gap_without_spin_orbit_coupling_eV": 2.14, "spin_orbit_coupling_included": true, "bare_ionisation_energy_eV": 5.44, "bare_electron_affinity_eV": 2.44}, "film": {"formula": "ScAlN2", "space_group": "Pmc2_1", "lattice_lengths_A": [3.322, 5.916, 4.934], "face": "(010)", "cells_in_the_ending": 1, "outer_planes_before_relaxing": "ScN, AlN at 1.0 Å, AlN at 2.8 Å", "on_the_relaxed_bare_face": "each element's outermost atom lies at a depth of 0.0 Å for Sc, 0.0 Å for N and 1.0 Å for Al", "note": "The lattice lengths are the unstrained crystal's, and the bare levels the strained film's.", "hse06_gap_eV": 4.21, "r2scan_rvv10_gap_without_spin_orbit_coupling_eV": 3.37, "spin_orbit_coupling_included": false, "bare_ionisation_energy_eV": 4.62, "bare_electron_affinity_eV": 0.41}, "fit": "4 cells of ScAlN₂(010) on 6 of GaN(100), with [100] along [01-1], in 60.7 Å² and 236 atoms; the film is strained by −3.3% and −4.3% in the plane and +3.7% along its normal", "values": {"valence_offset_eV": 0.24, "conduction_offset_eV": 1.45, "work_of_separation_J_per_m2": 3.28, "shortest_distance_across_A": 1.77, "interface_dipole_eV": -0.58, "alignment": "staggered (type II), with the lower conduction edge in GaN and the higher valence edge in ScAlN₂"}, "standard_errors": {}, "definitions": {"valence_offset_eV": "The film's valence edge less the substrate's.", "conduction_offset_eV": "The film's conduction edge less the substrate's.", "work_of_separation_J_per_m2": "The energy to part the interface into two relaxed slabs, with the film still strained.", "shortest_distance_across_A": "The shortest distance between an atom of the substrate and one of the film.", "interface_dipole_eV": "How far joining raises the film's levels against the substrate's, from where a common vacuum level puts them."}, "search": ["the learned potential PET-MAD, with D3's dispersion, relaxed 32 placings of 2 pairs of endings, and has a work of separation of 3.34 J/m² for this one", "GaN(100) is made neutral by a partly filled outer plane, and ends, before relaxing and in 2 cells of its face, in Ga, N₂ at 1.1 Å, Ga₂ at 2.2 Å", "ScAlN₂ ends, before relaxing and in one cell of its face, in ScN, AlN at 1.0 Å, AlN at 2.8 Å", "ScAlN₂'s indices are on its ordered cell's axes, and its (010) is the (10-10) face of its parent wurtzite"], "other_endings": ["in the same DFT with GaN ending in N, Ga₂ at 1.1 Å, N₂ at 2.2 Å, which ranks 0.92 J/m² behind: valence offset +0.65 eV, conduction offset +1.86 eV, dipole −3.96 eV and work of separation 2.73 J/m², with a bare ionisation energy of 9.23 eV for GaN and N–Ga nearest across (its joined cell's furthest atom, of Sc, moved 1.81 Å; less sure, for a field in a slab, states deep in a bare slab's gap, a rearranged joined cell and a rearranged bare slab)"], "bonding": "shortest distance across 1.77 Å (N–Ga, the film's atom first); contacts within 1.17 times their covalent radii and 0.7 Å of both atoms' shortest: N–Ga 4.9 per nm² at 1.77–1.85 Å, Sc–N 9.9 per nm² at 2.32–2.40 Å", "structure": {"cell_A": [[0.0, 6.359, 0.0], [-9.539, -3.18, 0.0], [0.0, 0.0, 56.0]], "symbols": "Ga N N Ga Ga N N Ga Ga N N Ga Ga N N Ga Ga N N Ga Ga N N Ga Ga N N Ga Ga N N Ga Ga N N Ga Ga N N Ga Ga N N Ga Ga N N Ga Ga N N Ga Ga N N Ga Ga N N Ga Ga N N Ga Ga N N Ga Ga N N Ga Ga N N Ga Ga N N Ga Ga N N Ga Ga N N Ga Ga N N Ga Ga N N Ga Ga N N Ga Ga N N Ga Ga N N Ga Sc N Al N N Al N Sc Sc N Al N N Al N Sc Sc N Al N N Al N Sc Sc N Al N N Al N Sc Sc N Al N N Al N Sc Sc N Al N N Al N Sc Sc N Al N N Al N Sc Sc N Al N N Al N Sc Sc N Al N N Al N Sc Sc N Al N N Al N Sc Sc N Al N N Al N Sc Sc N Al N N Al N Sc Sc N Al N N Al N Sc Sc N Al N N Al N Sc Sc N Al N N Al N Sc Sc N Al N N Al N Sc", "substrate_atoms": 108, "positions_from_the_learned_potential_A": [[-7.95, -1.59, 6.53], [-6.44, 1.59, 7.09], [-6.28, -1.59, 7.09], [-0.0, 0.0, 8.22], [-6.36, 3.18, 8.22], [-4.77, 3.18, 9.35], [-7.95, 3.18, 9.35], [-4.77, 1.59, 10.47], [-4.77, -1.59, 10.47], [-6.36, 1.59, 11.59], [-6.36, -1.59, 11.59], [-3.18, 3.18, 12.71], [-6.36, 3.18, 12.71], [-4.77, 3.18, 13.84], [-7.95, 3.18, 13.84], [-7.95, -1.59, 14.96], [-7.95, 1.59, 14.96], [-6.36, 1.59, 16.09], [-6.36, -1.59, 16.09], [0.0, 0.0, 17.21], [-6.36, 3.18, 17.21], [-4.77, 3.18, 18.33], [-7.95, 3.18, 18.33], [-4.77, 1.59, 19.46], [-4.77, 4.77, 19.46], [-6.34, 1.59, 20.58], [-6.34, -1.6, 20.58], [-0.01, -0.0, 21.7], [-6.29, 3.18, 21.71], [-4.76, 3.18, 22.94], [-7.92, 3.18, 22.75], [-7.84, -1.6, 23.83], [-7.84, 1.59, 23.83], [-6.44, 1.53, 25.14], [-6.44, -1.53, 25.14], [-5.84, 3.18, 25.78], [-1.59, 4.77, 6.53], [-0.08, 1.59, 7.09], [-9.46, 1.59, 7.09], [-3.18, 3.18, 8.22], [-9.54, 0.0, 8.22], [-7.95, 0.01, 9.35], [-1.59, 3.18, 9.35], [-7.95, -1.59, 10.47], [-7.95, 1.59, 10.47], [0.0, 1.59, 11.59], [-9.54, 1.59, 11.59], [-6.36, -0.0, 12.71], [-0.0, 3.18, 12.71], [-7.95, -0.0, 13.84], [-1.59, 3.18, 13.84], [-1.59, 4.77, 14.96], [-1.59, 1.59, 14.96], [-0.0, 1.59, 16.09], [-0.0, 4.77, 16.09], [-3.18, 3.18, 17.21], [0.0, 3.18, 17.21], [-7.95, 0.0, 18.33], [-1.59, 3.18, 18.33], [-7.95, -1.59, 19.46], [-7.95, 1.59, 19.46], [-0.0, 1.59, 20.58], [-0.0, 4.77, 20.58], [-3.23, 3.18, 21.7], [-0.01, 3.18, 21.7], [-7.92, -0.0, 22.76], [-1.64, 3.18, 22.78], [-1.78, 4.75, 23.89], [-1.78, 1.6, 23.89], [-9.53, -1.59, 24.79], [-9.53, 1.58, 24.79], [-0.16, 3.17, 25.74], [-4.77, 1.59, 6.53], [-3.26, 4.77, 7.09], [-3.1, 1.59, 7.09], [-6.36, 0.0, 8.22], [-3.18, 0.0, 8.22], [-1.59, 0.01, 9.35], [-4.77, -0.0, 9.35], [-1.59, 4.77, 10.47], [-1.59, 1.59, 10.47], [-3.18, 4.77, 11.59], [-3.18, 1.59, 11.59], [-0.0, 6.36, 12.71], [-3.18, 0.0, 12.71], [-1.59, -0.0, 13.84], [-4.77, -0.0, 13.84], [-4.77, 1.59, 14.96], [-4.77, 4.77, 14.96], [-3.18, 4.77, 16.09], [-3.18, 1.59, 16.09], [-6.36, -0.0, 17.21], [-3.18, 0.0, 17.21], [-1.59, -0.0, 18.33], [-4.77, 0.0, 18.33], [-1.59, 4.77, 19.46], [-1.59, 1.59, 19.46], [-3.19, 4.76, 20.58], [-3.19, 1.59, 20.58], [-6.31, -0.0, 21.69], [-3.21, -0.0, 21.67], [-1.64, -0.0, 22.79], [-4.75, -0.0, 22.87], [-4.67, 1.51, 24.1], [-4.67, -1.51, 24.1], [-3.11, 4.77, 25.28], [-3.11, 1.59, 25.28], [-0.23, -0.01, 25.7], [-0.52, 1.59, 49.47], [-7.38, -1.59, 49.45], [-7.72, 3.18, 48.51], [-0.11, -0.0, 48.34], [-7.28, 3.18, 46.67], [-5.4, 3.18, 46.54], [-0.29, 1.59, 45.55], [-7.67, -1.59, 45.5], [-0.52, 1.59, 43.41], [-7.44, -1.58, 43.36], [-7.78, 3.18, 42.35], [-0.12, 0.0, 42.22], [-7.27, 3.18, 40.56], [-5.39, 3.18, 40.43], [-0.29, 1.59, 39.42], [-7.67, -1.59, 39.37], [-0.52, 1.59, 37.27], [-7.44, -1.58, 37.22], [-7.78, 3.18, 36.21], [-0.12, 0.0, 36.08], [-7.27, 3.18, 34.42], [-5.39, 3.18, 34.29], [-0.29, 1.59, 33.29], [-7.67, -1.59, 33.23], [-0.5, 3.18, 31.42], [-7.51, 0.0, 31.41], [-7.8, -1.53, 30.25], [-0.17, 1.6, 30.13], [-7.18, -1.49, 28.52], [-5.26, -1.58, 28.48], [-0.5, 3.18, 27.47], [-6.9, 0.0, 26.93], [-5.29, -1.59, 49.47], [-2.61, 4.77, 49.45], [-2.95, 3.18, 48.51], [-4.88, 3.18, 48.34], [-2.51, 3.18, 46.67], [-0.63, 3.18, 46.54], [-5.06, -1.59, 45.55], [-2.9, 4.77, 45.5], [-5.29, -1.59, 43.41], [-2.68, 4.78, 43.36], [-3.01, 3.18, 42.35], [-4.89, 3.18, 42.22], [-2.5, 3.18, 40.56], [-0.62, 3.18, 40.43], [-5.06, -1.59, 39.42], [-2.9, 4.77, 39.37], [-5.29, -1.59, 37.27], [-2.68, 4.78, 37.22], [-3.01, 3.18, 36.21], [-4.89, 3.18, 36.08], [-2.5, 3.18, 34.42], [-0.62, 3.18, 34.29], [-5.06, -1.59, 33.29], [-2.9, 4.77, 33.23], [-5.23, 0.0, 31.46], [-2.7, 0.0, 31.38], [-3.02, 4.78, 30.25], [-4.9, -1.59, 30.26], [-2.69, 4.78, 28.41], [-0.83, 4.75, 28.42], [-5.03, 0.0, 27.51], [-3.11, -0.0, 26.93], [-0.52, 4.77, 49.47], [-7.38, 1.59, 49.45], [-7.72, -0.0, 48.51], [-0.11, 3.18, 48.34], [-7.28, 0.0, 46.67], [-5.4, 0.0, 46.54], [-0.29, 4.77, 45.55], [-7.67, 1.59, 45.5], [-0.52, 4.77, 43.41], [-7.44, 1.6, 43.36], [-7.78, 0.0, 42.35], [-0.12, 3.18, 42.22], [-7.27, 0.0, 40.56], [-5.39, 0.0, 40.43], [-0.29, 4.77, 39.42], [-7.67, 1.59, 39.37], [-0.52, 4.77, 37.27], [-7.44, 1.6, 37.22], [-7.78, 0.0, 36.21], [-0.12, 3.18, 36.08], [-7.27, 0.0, 34.42], [-5.39, 0.0, 34.29], [-0.29, 4.77, 33.29], [-7.67, 1.59, 33.23], [-0.46, 0.0, 31.41], [-7.52, 3.18, 31.35], [-7.8, 1.54, 30.25], [-0.17, 4.77, 30.13], [-7.18, 1.49, 28.51], [-5.26, 1.58, 28.48], [-0.33, -0.0, 27.51], [-7.71, 3.18, 27.71], [-5.29, 1.59, 49.47], [-2.61, 1.59, 49.45], [-2.95, -0.0, 48.51], [-4.88, -0.0, 48.34], [-2.51, 0.0, 46.67], [-0.63, 0.0, 46.54], [-5.06, 1.59, 45.55], [-2.9, 1.59, 45.5], [-5.29, 1.59, 43.41], [-2.68, 1.6, 43.36], [-3.01, 0.0, 42.35], [-4.89, 0.0, 42.22], [-2.5, 0.0, 40.56], [-0.62, 0.0, 40.43], [-5.06, 1.59, 39.42], [-2.9, 1.59, 39.37], [-5.29, 1.59, 37.27], [-2.68, 1.6, 37.22], [-3.01, 0.0, 36.21], [-4.89, 0.0, 36.08], [-2.5, 0.0, 34.42], [-0.62, 0.0, 34.29], [-5.06, 1.59, 33.29], [-2.9, 1.59, 33.23], [-5.27, 3.18, 31.46], [-2.69, 3.18, 31.38], [-3.02, 1.59, 30.25], [-4.9, 1.6, 30.25], [-2.69, 1.58, 28.41], [-0.83, 1.61, 28.42], [-5.1, 3.18, 27.47], [-2.99, 3.18, 26.98]], "relaxed_positions_A": [[-7.95, -1.59, 6.53], [-6.44, 1.59, 7.09], [-6.28, -1.59, 7.09], [-0.0, 0.0, 8.22], [-6.36, 3.18, 8.22], [-4.77, 3.18, 9.35], [-7.95, 3.18, 9.35], [-4.77, 1.59, 10.47], [-4.77, -1.59, 10.47], [-6.36, 1.59, 11.59], [-6.36, -1.59, 11.59], [-3.18, 3.18, 12.71], [-6.36, 3.18, 12.71], [-4.77, 3.18, 13.84], [-7.95, 3.18, 13.84], [-7.95, -1.59, 14.96], [-7.95, 1.59, 14.96], [-6.36, 1.59, 16.09], [-6.36, -1.59, 16.09], [0.0, 0.0, 17.21], [-6.36, 3.18, 17.21], [-4.77, 3.18, 18.33], [-7.95, 3.18, 18.33], [-4.77, 1.59, 19.46], [-4.77, 4.77, 19.46], [-6.34, 1.59, 20.58], [-6.34, -1.59, 20.58], [-0.01, -0.0, 21.7], [-6.29, 3.18, 21.72], [-4.76, 3.18, 22.94], [-7.92, 3.18, 22.76], [-7.84, -1.6, 23.85], [-7.84, 1.6, 23.85], [-6.44, 1.55, 25.17], [-6.44, -1.55, 25.17], [-5.76, 3.18, 25.77], [-1.59, 4.77, 6.53], [-0.08, 1.59, 7.09], [-9.46, 1.59, 7.09], [-3.18, 3.18, 8.22], [-9.54, 0.0, 8.22], [-7.95, 0.01, 9.35], [-1.59, 3.18, 9.35], [-7.95, -1.59, 10.47], [-7.95, 1.59, 10.47], [0.0, 1.59, 11.59], [-9.54, 1.59, 11.59], [-6.36, 0.0, 12.71], [0.0, 3.18, 12.71], [-7.95, 0.0, 13.84], [-1.59, 3.18, 13.84], [-1.59, 4.77, 14.96], [-1.59, 1.59, 14.96], [0.0, 1.59, 16.09], [0.0, 4.77, 16.09], [-3.18, 3.18, 17.21], [0.0, 3.18, 17.21], [-7.95, 0.0, 18.33], [-1.59, 3.18, 18.33], [-7.95, -1.59, 19.46], [-7.95, 1.59, 19.46], [-0.0, 1.59, 20.58], [-0.0, 4.77, 20.58], [-3.24, 3.18, 21.7], [-0.01, 3.18, 21.7], [-7.92, -0.0, 22.77], [-1.64, 3.18, 22.77], [-1.78, 4.75, 23.88], [-1.78, 1.6, 23.88], [-9.54, -1.59, 24.78], [-9.54, 1.59, 24.78], [-0.18, 3.18, 25.74], [-4.77, 1.59, 6.53], [-3.26, 4.77, 7.09], [-3.1, 1.59, 7.09], [-6.36, 0.0, 8.22], [-3.18, 0.0, 8.22], [-1.59, 0.01, 9.35], [-4.77, -0.0, 9.35], [-1.59, 4.77, 10.47], [-1.59, 1.59, 10.47], [-3.18, 4.77, 11.59], [-3.18, 1.59, 11.59], [0.0, 6.36, 12.71], [-3.18, 0.0, 12.71], [-1.59, 0.0, 13.84], [-4.77, 0.0, 13.84], [-4.77, 1.59, 14.96], [-4.77, 4.77, 14.96], [-3.18, 4.77, 16.09], [-3.18, 1.59, 16.09], [-6.36, 0.0, 17.21], [-3.18, 0.0, 17.21], [-1.59, 0.0, 18.33], [-4.77, 0.0, 18.33], [-1.59, 4.77, 19.46], [-1.59, 1.59, 19.46], [-3.19, 4.76, 20.57], [-3.19, 1.59, 20.57], [-6.32, -0.0, 21.69], [-3.21, 0.0, 21.67], [-1.64, -0.0, 22.79], [-4.75, 0.0, 22.87], [-4.66, 1.5, 24.11], [-4.66, -1.5, 24.11], [-3.1, 4.77, 25.28], [-3.1, 1.59, 25.28], [-0.29, -0.0, 25.7], [-0.52, 1.59, 49.48], [-7.38, -1.59, 49.46], [-7.72, 3.18, 48.51], [-0.11, -0.0, 48.34], [-7.28, 3.18, 46.68], [-5.4, 3.18, 46.55], [-0.29, 1.59, 45.55], [-7.67, -1.59, 45.5], [-0.52, 1.59, 43.42], [-7.44, -1.58, 43.36], [-7.78, 3.18, 42.36], [-0.12, 0.0, 42.23], [-7.27, 3.18, 40.57], [-5.39, 3.18, 40.44], [-0.29, 1.59, 39.43], [-7.67, -1.59, 39.38], [-0.52, 1.59, 37.28], [-7.44, -1.58, 37.23], [-7.78, 3.18, 36.22], [-0.12, 0.0, 36.09], [-7.27, 3.18, 34.43], [-5.39, 3.18, 34.3], [-0.29, 1.59, 33.29], [-7.67, -1.59, 33.24], [-0.5, 3.18, 31.43], [-7.49, 0.0, 31.4], [-7.8, -1.55, 30.26], [-0.16, 1.59, 30.15], [-7.2, -1.51, 28.51], [-5.28, -1.58, 28.5], [-0.46, 3.18, 27.48], [-6.91, 0.0, 26.94], [-5.29, -1.59, 49.48], [-2.61, 4.77, 49.46], [-2.95, 3.18, 48.51], [-4.88, 3.18, 48.34], [-2.51, 3.18, 46.68], [-0.63, 3.18, 46.55], [-5.06, -1.59, 45.55], [-2.9, 4.77, 45.5], [-5.29, -1.59, 43.42], [-2.67, 4.77, 43.36], [-3.01, 3.18, 42.36], [-4.89, 3.18, 42.23], [-2.5, 3.18, 40.57], [-0.62, 3.18, 40.44], [-5.06, -1.59, 39.43], [-2.9, 4.77, 39.38], [-5.29, -1.59, 37.28], [-2.67, 4.77, 37.23], [-3.01, 3.18, 36.22], [-4.89, 3.18, 36.09], [-2.5, 3.18, 34.43], [-0.62, 3.18, 34.3], [-5.06, -1.59, 33.29], [-2.9, 4.77, 33.24], [-5.25, 0.0, 31.47], [-2.68, 0.0, 31.38], [-3.02, 4.77, 30.26], [-4.89, -1.6, 30.27], [-2.66, 4.78, 28.42], [-0.8, 4.76, 28.43], [-5.03, 0.0, 27.54], [-3.12, 0.0, 26.98], [-0.52, 4.77, 49.48], [-7.38, 1.59, 49.46], [-7.72, -0.0, 48.51], [-0.11, 3.18, 48.34], [-7.28, -0.0, 46.68], [-5.4, 0.0, 46.55], [-0.29, 4.77, 45.55], [-7.67, 1.59, 45.5], [-0.52, 4.77, 43.42], [-7.44, 1.6, 43.36], [-7.78, 0.0, 42.36], [-0.12, 3.18, 42.23], [-7.27, -0.0, 40.57], [-5.39, -0.0, 40.44], [-0.29, 4.77, 39.43], [-7.67, 1.59, 39.38], [-0.52, 4.77, 37.28], [-7.44, 1.6, 37.23], [-7.78, 0.0, 36.22], [-0.12, 3.18, 36.09], [-7.27, -0.0, 34.43], [-5.39, -0.0, 34.3], [-0.29, 4.77, 33.29], [-7.67, 1.59, 33.24], [-0.48, 0.0, 31.42], [-7.5, 3.18, 31.36], [-7.8, 1.55, 30.26], [-0.16, 4.77, 30.15], [-7.2, 1.51, 28.51], [-5.28, 1.59, 28.5], [-0.3, 0.0, 27.51], [-7.66, 3.18, 27.6], [-5.29, 1.59, 49.48], [-2.61, 1.59, 49.46], [-2.95, -0.0, 48.51], [-4.88, -0.0, 48.34], [-2.51, -0.0, 46.68], [-0.63, 0.0, 46.55], [-5.06, 1.59, 45.55], [-2.9, 1.59, 45.5], [-5.29, 1.59, 43.42], [-2.67, 1.6, 43.36], [-3.01, 0.0, 42.36], [-4.89, 0.0, 42.23], [-2.5, -0.0, 40.57], [-0.62, -0.0, 40.44], [-5.06, 1.59, 39.43], [-2.9, 1.59, 39.38], [-5.29, 1.59, 37.28], [-2.67, 1.6, 37.23], [-3.01, 0.0, 36.22], [-4.89, 0.0, 36.09], [-2.5, -0.0, 34.43], [-0.62, -0.0, 34.3], [-5.06, 1.59, 33.29], [-2.9, 1.59, 33.24], [-5.27, 3.18, 31.47], [-2.68, 3.18, 31.38], [-3.02, 1.59, 30.26], [-4.89, 1.6, 30.27], [-2.66, 1.58, 28.42], [-0.8, 1.6, 28.43], [-5.09, 3.18, 27.49], [-2.97, 3.18, 27.05]], "largest_force_eV_per_A": 0.04}, "notes_on_the_results": {"warnings": ["GaN's bare levels, and so the dipole, are those of its partly filled plane, and may be far from a real surface's. So may the line-up, where the crystals hardly bond.", "The slab of ScAlN₂ carries a field, by which its levels are put 0.25 eV lower at the interface than in its middle. The values are less sure for that.", "The joined cell has rearranged, moving an atom of Ga in GaN by 2.9 Å and an atom of Sc in ScAlN₂ by 1.8 Å, and another search could end elsewhere.", "Alone, the slab of ScAlN₂ has rearranged, moving an atom of N by 1.6 Å, much as in the joined cell. Its bare levels are that slab's, and the work is measured against it."]}, "run_times": ["structure search with the learned potential PET-MAD and D3 (236 atoms): 419 s on 16 vCPUs (Intel Xeon).", "r²SCAN+rVV10 potentials and edges of a bulk crystal in our DFT code, 2 runs (2 to 8 atoms): 4 to 6 s each on 16 vCPUs (AMD EPYC).", "HSE06 band edges of a bulk crystal in our DFT code, 2 runs (2 to 8 atoms): 4 to 5 s each on 16 vCPUs (AMD EPYC).", "r²SCAN+rVV10 relaxation of a slab in our DFT code, 5 runs (108 to 236 atoms): 86 to 881 s each on 16 vCPUs (AMD EPYC).", "r²SCAN+rVV10 single point of a slab in our DFT code, 5 runs (108 to 236 atoms): 40 to 271 s each on 16 vCPUs (AMD EPYC, Intel Xeon)."]}